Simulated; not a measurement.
{"formula": "La2InSn5", "space_group": "Pbam", "property": "Bader charges", "method": {"name": "r²SCAN, with Bader's analysis of the density", "program": "our DFT code", "known_error": "In our tests on over 100 crystals, our DFT code's and VASP's mean charges of an element differed by 0.01 e in the median, and by about 0.3 e at most, in perchlorates, where our DFT code's match a calculation with all the electrons."}, "notes": ["A Bader charge is not an oxidation state: in a salt it's usually smaller, and in an alloy it also counts how the atoms share the space.", "Our own script averages the atoms' charges, and gives any maximum of the density on a bond between two like atoms of a non-metal or metalloid to those atoms.", "Electrons between the atoms, as in an electride, count as an atom's unless the density has a maximum there.", "The values leave out spin–orbit coupling."], "structure": {"cell": {"a": 6.762, "b": 13.558, "c": 4.808}, "sites": [["La", "4g", 0.2412, 0.3721, 0], ["In", "2b", 0, 0, 0.5], ["Sn", "2d", 0, 0.5, 0.5], ["Sn", "4g", 0.2427, 0.122, 0], ["Sn", "4h", 0.0087, 0.7505, 0.5]], "relaxed_in": "r²SCAN", "starting_structure": "a guess, made by putting other elements into another crystal's structure, and relaxing or resizing it with learned potentials"}, "values": {"mean_charges_e": {"La": 1.33, "In": -0.21, "Sn": -0.49}, "mean_basin_volumes_Å3": {"La": 23.1, "In": 26.7, "Sn": 29.5}}, "ground_state": {"method": "r²SCAN", "program": "our DFT code", "energy_above_hull_meV_per_atom": 0, "magnetic_order": "none"}, "run_times": {"this_property": ["Our DFT code, r²SCAN single point with Bader charges (16 atoms, 216 k-points): 23 s on 16 vCPUs (AMD EPYC)."]}}